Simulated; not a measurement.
{"reaction": "Co(acac)2 + BH3 → CoH(acac) + BH2OC(CH3)(CHC(CH3)(O))", "what": "Exchange of ligands in the gas: acac on Co changes places with H on the B of BH3.", "abbreviations": {"acac": "acetylacetonate, C5H7O2"}, "about": "One reaction of two uncharged molecules in the gas. The first is a precursor for atomic layer or chemical vapour deposition, a fragment of one or the product of its earlier exchanges, and the other a co-reactant, etchant, by-product or radical that it may meet. Such reactions run where doses overlap, and are only analogues of those on a surface. The reaction was listed by rule, so the same pair may react faster in another way, and its molecules may never have been made. Each is taken as a monomer, though some, such as BH3 and many of Al's, dimerise. Formulas show which atoms are joined, and no multiple bonds.", "method": {"program": "PySCF 2.15.1, in Gaussian basis sets with density fitting. Elements beyond Kr have scalar-relativistic core potentials, and lighter ones no relativity.", "search": "The learned potential OrbMol-v2 searched each molecule's shapes, conformers and spins. It sought the path from random guesses with the bonds half made, and by drawing the free molecules together, and followed each saddle down on both sides. Isomers of one complex are taken to interconvert freely.", "structures": "The lowest few forms of each molecule and the lowest path's saddles were relaxed in ωB97X-D3(BJ), in def2-TZVP with def2-SVP on C and H. So were that path's intermediates, and the reactants' complex and the deepest one where the potential binds them by over 34 kJ/mol, in one whole spin. That functional also gave the harmonic vibrations (by finite differences), the dipoles, the Mayer bond orders and the Hirshfeld charges, whose free atoms are spherical, spin-restricted Hartree–Fock ones.", "energies": "Single points on those structures in def2-TZVPD, with no counterpoise correction. ωB97M-V is the main method, and each molecule has the spin that is lowest in it. Open shells are unrestricted, and so is a singlet saddle, pair's complex or molecule with a partly filled d shell, where ωB97X-D3(BJ) finds that lower. Those states were tested for stability only in that functional, from which the others start. The d⁰ molecules of Cr, Ru and Os were tested too, unless a doubt says otherwise, but are taken as open shells only where all four functionals prefer that by 8 kJ/mol or more, since exact exchange favours it. Other singlet molecules are restricted and untested. r²SCAN has no exact exchange, and usually puts barriers too low. Spin–orbit coupling is left out, but for the levels of free O, OH and halogen atoms, which are from separate first-order PBE0 runs in our DFT code.", "thermal_terms": "Ideal gases at 1 bar, of rigid rotors with unscaled harmonic vibrations, each in one conformer. The entropy of modes under about 100 cm⁻¹ is damped by Grimme's formula. All the methods share these terms.", "rates": "Transition-state theory from the free reactants over each saddle, with Eckart's tunnelling. That is in series with their meeting, as hard spheres 5 Å across, and with the products' parting, by detailed balance with such a meeting (or for a single product, with its falling apart at kT/h). They're forward rates, in the limit of high pressure, with any complex in a steady state. An error of 10 kJ/mol changes one eightfold at 300 °C. The shared entropies' error can be tenfold too, and isn't in the spread."}, "known_errors": ["Against measurements on small molecules, ωB97M-V missed three of our five marks. Its reaction enthalpies are off by 7 kJ/mol on average (8%) in 27 cases with no transition metal, which passed, and by 20 (24%) in 14 with one, which missed. Its 16 rates of abstraction are off threefold on average, which passed. Its 12 other rates are off twentyfold, and their changes between like cases by 106%, which missed. The worst are its only two of transition metals: Ti(NMe2)4 with NH3 is ten million times too slow, for no known reason, and Fe(CO)4 with H2, which changes spin, 20,000 times too fast. Its 20 activation energies are off by 7 kJ/mol (42%), which missed. In that order CCSD(T), which lacks that Ti case, is off by 6%, 16%, elevenfold, eightfold and 21%. Four more cases have no calculated rate. Nearly all the rates are of silanes and germanes, and none is of Mo, W, Ru, Rh or Ir, nor of an exchange between centres, a silylation, an addition to an oxo or a transfer of O.", "In 47 random cases with a rate, most of them small, a separate search from other random starts gave one over ten times higher in 1 (2%), by 300,000 times, and over ten times lower in 2.", "DFT refines only the potential's lowest saddle for a stage, unless that fails. "], "molecules": {"Co(acac)2": {"spin": "quartet", "reacting_bonds": ["Co–O 1.95 Å, order 0.48; summed over that group's 2 donor atoms, 0.97"], "charges_e": ["Co +0.43"], "dipole_D": 0.01, "symmetry_number": 4}, "BH3": {"spin": "singlet", "reacting_bonds": ["B–H 1.20 Å, order 0.98"], "charges_e": ["B +0.18"], "dipole_D": 0.0, "symmetry_number": 6}, "CoH(acac)": {"spin": "quartet", "reacting_bonds": ["Co–H 1.58 Å, order 0.98"], "charges_e": ["Co +0.37"], "dipole_D": 4.15, "symmetry_number": 1}, "BH2OC(CH3)(CHC(CH3)(O))": {"spin": "singlet", "reacting_bonds": ["B–O 1.53 Å, order 0.79; summed over that group's 2 donor atoms, 1.58"], "charges_e": ["B +0.06"], "dipole_D": 5.1, "symmetry_number": 1}}, "reaction_enthalpy_at_298_K_kJ_mol": {"ωB97M-V": 12.5, "PW6B95-D3(BJ)": 8.4, "PBE0-D3(BJ)": 5.8, "r²SCAN-D4": 11.4, "range": "6.7 kJ/mol, 70% of their mean size", "signs": "agree"}, "of_which_zero_point_kJ_mol": 9.0, "reaction_entropy_at_298_K_J_mol_K": 35.3, "ωB97M-V_reaction_free_energy_at_1_bar_kJ_mol": {"100 °C": -1.5, "200 °C": -6.1, "300 °C": -10.8, "400 °C": -15.5}, "paths": [{"whole_spin": "quartet", "tries": 208, "path": "The lowest that one search found. A lower one may exist.", "another_search": "Those tries were in two searches, and the other's path is 1.5 powers of ten slower at 300 °C in ωB97M-V.", "stages": [{"saddle_between": "the reactants' complex and an intermediate with both the old and the new bonds, by descents on the potential, whose saddle is like this one", "imaginary_mode_cm-1": "116i", "enthalpy_over_the_free_reactants_at_298_K_kJ_mol": {"ωB97M-V": -80.2, "PW6B95-D3(BJ)": -86.1, "PBE0-D3(BJ)": -87.1, "r²SCAN-D4": -85.1, "range": "6.9 kJ/mol, 8% of their mean size", "signs": "agree"}, "of_which_zero_point_kJ_mol": 14.0, "entropy_at_298_K_J_mol_K": -144.3, "parting": ["Co–O 2.01 Å, order 0.42; summed over that group's 2 donor atoms, 0.63", "B–H 1.25 Å, order 0.80"], "forming": ["Co–H 2.01 Å, order 0.21", "B–O 1.57 Å, order 0.52"], "other_bonds_between_the_two": ["Co–B 2.61 Å, order 0.14"], "charge_on_the_first_reactants_atoms_e": 0.29, "spin_on_them": 2.95, "structure_Å": "Co 0.00 0.00 0.00; C 0.31 4.27 -0.58; H -0.32 5.05 -1.03; H 0.57 4.57 0.45; H 1.25 4.19 -1.14; C -0.35 2.92 -0.54; O 0.36 1.97 -0.11; C -1.72 2.82 -0.95; H -2.22 3.73 -1.27; C -2.46 1.65 -0.90; C -3.93 1.60 -1.18; H -4.13 0.84 -1.95; H -4.31 2.58 -1.51; H -4.46 1.28 -0.27; O -1.89 0.53 -0.59; C 2.99 -2.31 1.85; H 2.35 -2.73 2.64; H 3.57 -1.49 2.31; H 3.67 -3.08 1.48; C 2.11 -1.73 0.77; O 1.31 -0.81 1.16; C 2.23 -2.21 -0.55; H 2.97 -3.00 -0.72; C 1.51 -1.75 -1.67; C 1.80 -2.36 -3.02; H 0.87 -2.81 -3.41; H 2.59 -3.13 -2.99; H 2.09 -1.56 -3.72; O 0.62 -0.85 -1.66; B -2.49 -0.79 0.01; H -3.25 -0.50 0.91; H -1.45 -1.31 0.48; H -2.95 -1.48 -0.87"}, {"imaginary_mode_cm-1": "57i", "enthalpy_over_the_free_reactants_at_298_K_kJ_mol": {"ωB97M-V": 23.0, "PW6B95-D3(BJ)": 14.2, "PBE0-D3(BJ)": 6.2, "r²SCAN-D4": 6.1, "range": "16.9 kJ/mol, 137% of their mean size", "signs": "agree"}, "of_which_zero_point_kJ_mol": 14.6, "entropy_at_298_K_J_mol_K": -141.4, "parting": ["Co–O 2.90 Å, order 0.00", "B–H 1.33 Å, order 0.58"], "forming": ["Co–H 1.73 Å, order 0.39", "B–O 1.45 Å, order 0.94; summed over that group's 2 donor atoms, 1.00"], "other_bonds_between_the_two": ["Co–B 2.13 Å, order 0.49", "Co–H 1.73 Å, order 0.38"], "charge_on_the_first_reactants_atoms_e": 0.12, "spin_on_them": 2.85, "structure_Å": "Co 0.00 0.00 0.00; C -3.44 5.06 0.72; H -3.38 6.01 0.17; H -4.46 4.65 0.65; H -3.20 5.27 1.77; C -2.45 4.06 0.14; O -2.84 3.01 -0.33; C -1.04 4.49 0.20; H -0.88 5.46 0.67; C 0.09 3.91 -0.27; C 1.42 4.61 -0.11; H 2.11 3.96 0.46; H 1.87 4.76 -1.11; H 1.32 5.58 0.40; O 0.27 2.75 -0.89; C -0.47 -4.06 0.97; H -0.26 -4.47 -0.03; H -0.02 -4.70 1.74; H -1.56 -4.05 1.09; C 0.04 -2.64 1.03; O -0.45 -1.85 0.16; C 1.00 -2.29 2.00; H 1.33 -3.06 2.68; C 1.55 -1.00 2.15; C 2.57 -0.75 3.23; H 2.20 0.05 3.89; H 3.50 -0.38 2.77; H 2.79 -1.65 3.82; O 1.27 0.01 1.43; B -0.58 1.63 -1.24; H -1.34 1.72 -2.16; H 0.29 0.69 -1.57; H -1.24 1.19 -0.19"}], "lowest_complexes_found": [{"what": "the reactants' complex", "enthalpy_over_the_free_reactants_at_298_K_kJ_mol": {"ωB97M-V": -88.7, "PW6B95-D3(BJ)": -93.0, "PBE0-D3(BJ)": -94.3, "r²SCAN-D4": -93.7, "range": "5.6 kJ/mol, 6% of their mean size", "signs": "agree"}, "entropy_at_298_K_J_mol_K": -141.5, "parting": ["Co–O 1.99 Å, order 0.29; summed over that group's 2 donor atoms, 0.76", "B–H 1.23 Å, order 0.89"], "forming": ["Co–H 2.35 Å, order 0.09", "B–O 1.60 Å, order 0.46"], "charge_on_the_first_reactants_atoms_e": 0.34, "spin_on_them": 2.98}, {"what": "an intermediate with both the old and the new bonds", "enthalpy_over_the_free_reactants_at_298_K_kJ_mol": {"ωB97M-V": -81.6, "PW6B95-D3(BJ)": -87.0, "PBE0-D3(BJ)": -87.6, "r²SCAN-D4": -85.6, "range": "6.0 kJ/mol, 7% of their mean size", "signs": "agree"}, "entropy_at_298_K_J_mol_K": -129.6, "parting": ["Co–O 2.02 Å, order 0.39; summed over that group's 2 donor atoms, 0.60", "B–H 1.28 Å, order 0.71"], "forming": ["Co–H 1.82 Å, order 0.30", "B–O 1.55 Å, order 0.60"], "other_bonds_between_the_two": ["Co–B 2.48 Å, order 0.20"], "charge_on_the_first_reactants_atoms_e": 0.26, "spin_on_them": 2.93}]}], "rates": {"°C": [100, 200, 300, 400], "log10_rate_constant_cm3_per_molecule_and_s": {"ωB97M-V": [-17.1, -16.3, -15.8, -15.4], "PW6B95-D3(BJ)": [-15.8, -15.3, -15.0, -14.7], "PBE0-D3(BJ)": [-14.7, -14.5, -14.3, -14.1], "r²SCAN-D4": [-14.7, -14.4, -14.2, -14.1], "range": [2.4, 1.9, 1.6, 1.3]}, "ωB97M-V_log10_chance_per_collision": [-7.9, -7.1, -6.6, -6.3], "ωB97M-V_limited_at_300_°C_by": "a saddle", "ωB97M-V_tunnelling_factor_at_the_highest_saddle": [1.0, 1.0, 1.0, 1.0]}, "run_times": ["search over shapes, conformers and spins, with the learned potential OrbMol-v2 (29 atoms): 114 s on 16 vCPUs (Intel Xeon).", "ωB97X-D3(BJ) relaxations and vibrations, and single points in four functionals, in PySCF (29 atoms): 11,269 s on 16 vCPUs (Intel Xeon).", "search over shapes, conformers and spins, with the learned potential OrbMol-v2, 3 runs (4 to 17 atoms): 12 to 53 s each on 4 vCPUs (AMD EPYC, Intel Xeon).", "ωB97X-D3(BJ) relaxations and vibrations, and single points in four functionals, in PySCF (4 atoms): 14 s on 4 vCPUs (AMD EPYC).", "ωB97X-D3(BJ) relaxations and vibrations, and single points in four functionals, in PySCF, 2 runs (16 to 17 atoms): 438 to 2,475 s each on 8 vCPUs (AMD EPYC).", "search for a reaction's path, with the learned potential OrbMol-v2, 2 runs (33 atoms): 1,543 to 2,536 s each on 16 vCPUs (AMD EPYC).", "ωB97X-D3(BJ) saddle search and vibrations, and single points in four functionals, in PySCF, 4 runs (33 atoms): 13,311 to 16,096 s each on 16 vCPUs (AMD EPYC, Intel Xeon).", "ωB97X-D3(BJ) relaxation of a complex, its vibrations, and single points in four functionals, in PySCF, 4 runs (33 atoms): 10,800 to 18,970 s each on 16 vCPUs (AMD EPYC, Intel Xeon)."]}